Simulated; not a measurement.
{"series": "In clusters on bare θ-TaN(0001), ending in Ta", "what_changes": "the number of atoms", "about": "These values are gathered from the members' own records, and the series may have further members that aren't given here. A pair of members is compared in the methods that have both. The methods disagree on it if two put it in opposite orders, each by more than any stated margin, and it's otherwise too close to tell if one is within that margin. Signs are counted likewise. A percentage is null where the mean size is within the margin. Agreement between methods doesn't show that they're right.", "quantities": [{"quantity": "binding of the last atom, against a lone adatom, in eV", "methods_and_checks": ["Slab DFT in our DFT code, on the lowest flat and heaped clusters that a search with learned potentials and DFT found. Each semilocal method relaxed those, and any hybrid's or VASP's values are single points. A positive binding is a gain. One that breaks or much stretches a bond of the slab counts as reacted, and is used only where no other was found, or where most clusters react. A cluster is heaped if an atom sits on top of others, or stands over 1.2 Å above one and clearly further from the slab, so an upright one counts. Any other is called flat, and can be tilted, puckered or even three-dimensional. Either may be a saddle. This method missed our own marks against measurements. In r²SCAN+rVV10, dimers' binding on metals had a median error of 47% (0.09 eV; always guessing the measured median gives 34%), too strong in 6 of 14, with the right sign in 10 of 11 changes over 0.1 eV. Lone atoms' binding, nearly all on metals, had a median error of 26% (0.53 eV; always guessing the measured median gives 15%), too strong in 21 of 26, with the right sign in 48 of 62 changes over 0.1 eV. Whether the flat cluster of six is the lower gave the observed wetting in 50 of 59 pairs, and wrongly said 'wets' in 9 and 'does not wet' in 0, while guessing that metals alone are wetted gets 50. No nitride, silica or passivated face was among these. The search can miss a form's lowest cluster, and the slab, its mesh or a sheet's cell can be too small. A search of twice the effort from another seed, on 25 random pairs whose surface mostly stays intact, ended over 0.1 eV lower for 8 of 129 structures and as much higher for 1 (by at most 1.2 eV, or 11% of that one's binding against free atoms). It found 6 forms that the first hadn't, and missed 3. With a denser mesh (and a metal one layer thicker) or a wider sheet, the binding per atom of 12 clusters of four against free atoms moved by at most 0.09 eV (2%). Heaped less flat moved by at most 0.11 eV (10% of its mean size), but for one case whose new search missed the lowest heap, by 2.0 eV."], "members": [{"member": "2 atoms", "note": "Its own record lists doubts.", "PBEsol": 0.33, "RPBE": 0.17}, {"member": "3 atoms", "note": "Its own record lists doubts.", "PBEsol": 0.58, "RPBE": 0.38}, {"member": "4 atoms", "note": "Its own record lists doubts.", "PBEsol": 0.47, "RPBE": 0.32}]}]}